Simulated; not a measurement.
{"series": "Wet etching by F⁻, with 3 further water molecules: In(OH)₂(H₂O) bound to a metal through O", "what_changes": "the group that leaves", "about": "These values are gathered from the members' own records, and the series may have further members that aren't given here. A pair of members is compared in the methods that have both. The methods disagree on it if two put it in opposite orders, each by more than any stated margin, and it's otherwise too close to tell if one is within that margin. Signs are counted likewise. A percentage is null where the mean size is within the margin. Agreement between methods doesn't show that they're right.", "quantities": [{"quantity": "the free-energy barrier at 25 °C, in kJ/mol, as the largest rise from the separate reactants, their complex or an intermediate", "methods_and_checks": ["Each cluster is a free molecule, whose name gives the bond that breaks after a dash, or as atoms 1 and 2 of its SMILES, and one step's rate isn't a film's etch rate. The functionals' values are def2-TZVPD single points by PySCF 2.15.1, in SMD water unless another continuum is named, on B3LYP-D4's structures, which a learned potential proposed, and with B3LYP-D4's vibrations. Any CCSD(T) is Psi4 1.11's DLPNO, with MP2's correction to the basis limit and ωB97M-V's solvation. The separate reactants are the cluster alone, and the etchant with its waters, each at 1 mol/L but for water, which is pure. Every method's barrier is along the path whose top is the lowest found by ωB97M-V, though it may start from a minimum beside that path, and every method's highest free energy is on that same path, which needn't be the lowest by the other methods. These calculations missed their check against measurements. ωB97M-V's barriers are 13 kJ/mol (17%) off on average for molecules in water, and order 49 of 53 clearly different pairs rightly, but its differences are about as far off as the measured ones are large. Against films' etch rates it's 27 kJ/mol (30%) off for Si, Ge and their compounds, and 44 (54%) too low for metals' oxides. It orders only 24 of 35 clear pairs of films rightly, and wrongly makes nitride faster than silica in dilute HF, and Ge slower than Si in H₂O₂.", "A metal starts with at most four neighbours here, fewer than it has in many solids, and so may react far more easily than its film. Its levels include its uptake of water, which is taken to be fast, so they aren't like for like with a nonmetal's. It can take up only the case's own few waters, which it shares with any second metal, so it may still have too few."], "members": [{"member": "In(OH)₂(H₂O)–OIn(OH)₂(H₂O)", "note": "Binding first. The cluster's form has OH(In) and OH(In)(In) in place of the named form's O(In)(In) and OH₂(In), since none was found that is clearly lower by ωB97M-V.", "ωB97M-V": 38.3, "PBE0-D3(BJ)": 31.9, "r²SCAN-D4": 35.1, "LC-ωPBE-D3(BJ)": 35.8, "ωB97M-V in C-PCM": 38.3}, {"member": "In(OH)₂(H₂O)–OGa(OH)₂(H₂O)", "note": "Binding first. The cluster's form has OH(Ga) and OH(Ga)(In) in place of the named form's O(Ga)(In) and OH₂(Ga), since none was found that is clearly lower by ωB97M-V.", "ωB97M-V": 29.9, "PBE0-D3(BJ)": 26.7, "r²SCAN-D4": 28.1, "LC-ωPBE-D3(BJ)": 30.3, "ωB97M-V in C-PCM": 33.9}, {"member": "In(OH)₂(H₂O)–OZn(OH)(H₂O)₂", "note": "Binding first. The cluster's form has OH(In) and OH(In)(Zn) in place of the named form's O(In)(Zn) and OH₂(In), since none was found that is clearly lower by ωB97M-V.", "ωB97M-V": 35.6, "PBE0-D3(BJ)": 31.3, "r²SCAN-D4": 32.3, "LC-ωPBE-D3(BJ)": 33.3, "ωB97M-V in C-PCM": 36.9}, {"member": "In(OH)₂(H₂O)–OSn(OH)₃", "note": "Binding first.", "ωB97M-V": 41.8, "PBE0-D3(BJ)": 35.3, "r²SCAN-D4": 38.5, "LC-ωPBE-D3(BJ)": 39.3, "ωB97M-V in C-PCM": 38.7}], "agreement": {"margin": 4.0, "all methods": {"on_each_member's_sign": {"agree": 4, "disagree": 0}, "on_each_pair's_order": {"agree": 2, "disagree": 0, "too_close_to_tell": 4}}, "PBE0-D3(BJ) against ωB97M-V": {"on_each_member's_sign": {"agree": 4, "disagree": 0}, "on_each_pair's_order": {"agree": 3, "disagree": 0, "too_close_to_tell": 3}, "mean_difference": -5.1, "mean_absolute_difference_as_percent_of_the_mean_size": 14.0, "mean_absolute_difference_in_changes_between_members_as_percent_of_their_mean_size": 31.3}, "r²SCAN-D4 against ωB97M-V": {"on_each_member's_sign": {"agree": 4, "disagree": 0}, "on_each_pair's_order": {"agree": 4, "disagree": 0, "too_close_to_tell": 2}, "mean_difference": -2.9, "mean_absolute_difference_as_percent_of_the_mean_size": 8.0, "mean_absolute_difference_in_changes_between_members_as_percent_of_their_mean_size": 12.0}, "LC-ωPBE-D3(BJ) against ωB97M-V": {"on_each_member's_sign": {"agree": 4, "disagree": 0}, "on_each_pair's_order": {"agree": 3, "disagree": 0, "too_close_to_tell": 3}, "mean_difference": -1.73, "mean_absolute_difference_as_percent_of_the_mean_size": 5.3, "mean_absolute_difference_in_changes_between_members_as_percent_of_their_mean_size": 23.2}, "ωB97M-V in C-PCM against ωB97M-V": {"on_each_member's_sign": {"agree": 4, "disagree": 0}, "on_each_pair's_order": {"agree": 2, "disagree": 0, "too_close_to_tell": 4}, "mean_difference": 0.55, "mean_absolute_difference_as_percent_of_the_mean_size": 5.8, "mean_absolute_difference_in_changes_between_members_as_percent_of_their_mean_size": 58.9}}}, {"quantity": "the path's highest free energy above the separate reactants at 25 °C, in kJ/mol", "methods_and_checks": ["Each cluster is a free molecule, whose name gives the bond that breaks after a dash, or as atoms 1 and 2 of its SMILES, and one step's rate isn't a film's etch rate. The functionals' values are def2-TZVPD single points by PySCF 2.15.1, in SMD water unless another continuum is named, on B3LYP-D4's structures, which a learned potential proposed, and with B3LYP-D4's vibrations. Any CCSD(T) is Psi4 1.11's DLPNO, with MP2's correction to the basis limit and ωB97M-V's solvation. The separate reactants are the cluster alone, and the etchant with its waters, each at 1 mol/L but for water, which is pure. Every method's barrier is along the path whose top is the lowest found by ωB97M-V, though it may start from a minimum beside that path, and every method's highest free energy is on that same path, which needn't be the lowest by the other methods. These calculations missed their check against measurements. ωB97M-V's barriers are 13 kJ/mol (17%) off on average for molecules in water, and order 49 of 53 clearly different pairs rightly, but its differences are about as far off as the measured ones are large. Against films' etch rates it's 27 kJ/mol (30%) off for Si, Ge and their compounds, and 44 (54%) too low for metals' oxides. It orders only 24 of 35 clear pairs of films rightly, and wrongly makes nitride faster than silica in dilute HF, and Ge slower than Si in H₂O₂.", "A metal starts with at most four neighbours here, fewer than it has in many solids, and so may react far more easily than its film. Its levels include its uptake of water, which is taken to be fast, so they aren't like for like with a nonmetal's. It can take up only the case's own few waters, which it shares with any second metal, so it may still have too few."], "members": [{"member": "In(OH)₂(H₂O)–OIn(OH)₂(H₂O)", "ωB97M-V": -7.8, "PBE0-D3(BJ)": 2.8, "r²SCAN-D4": -22.8, "LC-ωPBE-D3(BJ)": 3.8, "ωB97M-V in C-PCM": -42.1}, {"member": "In(OH)₂(H₂O)–OGa(OH)₂(H₂O)", "ωB97M-V": -8.4, "PBE0-D3(BJ)": -1.7, "r²SCAN-D4": -19.4, "LC-ωPBE-D3(BJ)": 2.3, "ωB97M-V in C-PCM": -32.4}, {"member": "In(OH)₂(H₂O)–OZn(OH)(H₂O)₂", "ωB97M-V": 26.1, "PBE0-D3(BJ)": 31.3, "r²SCAN-D4": 6.3, "LC-ωPBE-D3(BJ)": 33.3, "ωB97M-V in C-PCM": 1.6}, {"member": "In(OH)₂(H₂O)–OSn(OH)₃", "ωB97M-V": -63.0, "PBE0-D3(BJ)": -42.6, "r²SCAN-D4": -74.1, "LC-ωPBE-D3(BJ)": -51.6, "ωB97M-V in C-PCM": -85.3}], "agreement": {"margin": 4.0, "all methods": {"on_each_member's_sign": {"agree": 1, "disagree": 0, "too_close_to_tell": 3}, "on_each_pair's_order": {"agree": 5, "disagree": 1}}, "PBE0-D3(BJ) against ωB97M-V": {"on_each_member's_sign": {"agree": 2, "disagree": 0, "too_close_to_tell": 2}, "on_each_pair's_order": {"agree": 5, "disagree": 0, "too_close_to_tell": 1}, "mean_difference": 10.7, "mean_absolute_difference_as_percent_of_the_mean_size": 40.7, "mean_absolute_difference_in_changes_between_members_as_percent_of_their_mean_size": 18.5}, "r²SCAN-D4 against ωB97M-V": {"on_each_member's_sign": {"agree": 4, "disagree": 0}, "on_each_pair's_order": {"agree": 5, "disagree": 0, "too_close_to_tell": 1}, "mean_difference": -14.2, "mean_absolute_difference_as_percent_of_the_mean_size": 54.0, "mean_absolute_difference_in_changes_between_members_as_percent_of_their_mean_size": 11.3}, "LC-ωPBE-D3(BJ) against ωB97M-V": {"on_each_member's_sign": {"agree": 2, "disagree": 0, "too_close_to_tell": 2}, "on_each_pair's_order": {"agree": 5, "disagree": 0, "too_close_to_tell": 1}, "mean_difference": 10.2, "mean_absolute_difference_as_percent_of_the_mean_size": 38.8, "mean_absolute_difference_in_changes_between_members_as_percent_of_their_mean_size": 5.2}, "ωB97M-V in C-PCM against ωB97M-V": {"on_each_member's_sign": {"agree": 3, "disagree": 0, "too_close_to_tell": 1}, "on_each_pair's_order": {"agree": 5, "disagree": 0, "too_close_to_tell": 1}, "mean_difference": -26.3, "mean_absolute_difference_as_percent_of_the_mean_size": 99.8, "mean_absolute_difference_in_changes_between_members_as_percent_of_their_mean_size": 13.6}}}]}